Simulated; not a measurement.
{"material": "P-1 HfZrO₄(001) [baddeleyite (001)] on Pbca HfO₂(010)", "family": "junctions of semiconductors and insulators", "design": {"substrate": "HfO2 Pbca", "film": "HfZrO4", "fit": 1}, "method": "One abrupt interface between two stoichiometric slabs in vacuum, at 0 K, with the film strained to the substrate. Indices are on the axes of each space group's standard setting. Each crystal was relaxed beforehand in r²SCAN+rVV10 in VASP. The learned potential PET-MAD ranked its faces and endings, and with D3 chose the arrangement, and but for magnetic metals and some other magnets set the film's thinning and inner displacements and each slab's far face, which DFT holds as they are. r²SCAN+rVV10 in our DFT code (PAW, 480 eV, dipole correction) relaxed up to 6 Å on each side of the interface, and the same atoms of each slab alone, for up to three pairs of endings. The values are those of the pair with the highest work of separation less the cost of its two cuts, which is the potential's less what the bare slabs gain in DFT. Band edges are those of the unstrained bulk crystals in HSE06, plus any spin–orbit shift from r²SCAN in VASP, lined up by the atoms' potentials in each slab's middle, and followed to the interface along any field there.", "check_against_measurements": {"summary": "The valence offsets were compared with published measurements on 103 pairs, whatever face was measured, and the conduction offsets on 40, many of them derived from measured gaps. They were 0.91 and 0.93 eV off (root mean square). Half of the valence offsets were within 0.38 eV, but 19 missed by over 1 eV, and the worst by 3.9 eV. Sorted afterwards, those with a face that is said to be made neutral by a partly filled plane, or with a warning of a field, did no better than predicting no change, and those with a gap of over 6 eV were about 1.2 eV off. The work and the dipole are unchecked. About a fifth of the library was added after this comparison: most of its magnets, ordered alloys and semimetals, every crystal of over 24 atoms, and those with Pr, Nd or a noble gas.", "properties": {"valence offset": {"bar": "missed, with a mean error in a change of 0.92 eV, against a bar of 0.35 and 1.76 for predicting no change", "least_change_taken_as_resolved": "0.95 eV"}, "conduction offset": {"bar": "missed, with a mean error in a change of 0.70 eV, against a bar of 0.35 and 1.42 for predicting no change", "least_change_taken_as_resolved": "0.95 eV"}}}, "warnings": ["HfZrO₄ is a small ordered cell, which stands for a crystal whose mixed atoms are usually disordered. Its gap and band edges may differ from a random one's by a few tenths of an eV.", "Nothing tests how far the two crystals would react in time, or whether this interface could be grown. Other faces, endings or oxygen contents can give very different values."], "caution": "Some of these results are doubtful; see the notes after them.", "substrate": {"formula": "HfO2", "space_group": "Pbca", "lattice_lengths_A": [5.037, 9.968, 5.214], "face": "(010)", "cells_in_the_ending": 1, "outer_planes_before_relaxing": "O₂, Hf₂ at 0.9 Å, O₂ at 1.8 Å, O₂ at 2.3 Å", "on_the_relaxed_bare_face": "each element's outermost atom lies at a depth of 0.0 Å for O and 1.0 Å for Hf", "hse06_gap_eV": 6.01, "r2scan_rvv10_gap_without_spin_orbit_coupling_eV": 4.88, "spin_orbit_coupling_included": true, "bare_ionisation_energy_eV": 8.65, "bare_electron_affinity_eV": 2.64}, "film": {"formula": "HfZrO4", "space_group": "P-1", "lattice_lengths_A": [5.118, 5.194, 5.295], "face": "(001)", "cells_in_the_ending": 1, "outer_planes_before_relaxing": "O, HfO at 0.8 Å, ZrO at 1.5 Å, O₂ at 2.5 Å (the cut goes through a plane of O₂, and leaves it partly filled, with O)", "on_the_relaxed_bare_face": "each element's outermost atom lies at a depth of 0.0 Å for O, 0.9 Å for Hf and 1.2 Å for Zr", "note": "The lattice lengths are the unstrained crystal's, and the bare levels the strained film's.", "hse06_gap_eV": 5.37, "r2scan_rvv10_gap_without_spin_orbit_coupling_eV": 4.29, "spin_orbit_coupling_included": true, "bare_ionisation_energy_eV": 8.35, "bare_electron_affinity_eV": 2.98}, "fit": "1 cell of HfZrO₄(001) on 1 of HfO₂(010), with [100] along [100], in 26.3 Å² and 96 atoms; the film is strained by +0.4% and −1.6% in the plane and +0.3% along its normal", "values": {"valence_offset_eV": 0.5, "conduction_offset_eV": -0.15, "work_of_separation_J_per_m2": 3.4, "shortest_distance_across_A": 2.03, "interface_dipole_eV": 0.19, "alignment": "between types I and II, as the two conduction edges are nearly level"}, "standard_errors": {"work_of_separation_J_per_m2": 0.04, "valence_offset_eV": 0.02, "conduction_offset_eV": 0.02, "interface_dipole_eV": 0.03}, "definitions": {"valence_offset_eV": "The film's valence edge less the substrate's.", "conduction_offset_eV": "The film's conduction edge less the substrate's.", "work_of_separation_J_per_m2": "The energy to part the interface into two relaxed slabs, with the film still strained.", "shortest_distance_across_A": "The shortest distance between an atom of the substrate and one of the film.", "interface_dipole_eV": "How far joining raises the film's levels against the substrate's, from where a common vacuum level puts them.", "standard_errors": "Rough allowances for tied endings, a field in a slab, charge in r²SCAN's bands or a semimetal's gap on the k-mesh. They aren't statistical, and leave out the method's own error."}, "search": ["the learned potential PET-MAD, with D3's dispersion, relaxed 32 placings of 2 pairs of endings, and has a work of separation of 3.34 J/m² for this one", "HfO₂ ends, before relaxing and in one cell of its face, in O₂, Hf₂ at 0.9 Å, O₂ at 1.8 Å, O₂ at 2.3 Å", "HfZrO₄ ends, before relaxing and in one cell of its face, in O, HfO at 0.8 Å, ZrO at 1.5 Å, O₂ at 2.5 Å (the cut goes through a plane of O₂, and leaves it partly filled, with O)", "HfZrO₄'s indices are on its ordered cell's axes, and its (001) is the (001) face of its parent baddeleyite"], "other_endings": ["in the same DFT with HfZrO₄ ending in O, ZrO at 0.8 Å, HfO at 1.6 Å, O₂ at 2.5 Å (the cut goes through a plane of O₂, and leaves it partly filled, with O), which ranks 0.05 J/m² behind: valence offset +0.53 eV, conduction offset −0.11 eV, dipole +0.14 eV and work of separation 3.31 J/m², with a bare ionisation energy of 8.26 eV for HfZrO₄ and O–Hf nearest across (its joined cell's furthest atom, of O, moved 0.83 Å)", "another pair of endings ties with the first, in this ranking or in the potential's alone, so its values could have come first"], "bonding": "shortest distance across 2.03 Å (O–Hf, the film's atom first); contacts within 1.17 times their covalent radii and 0.7 Å of both atoms' shortest: O–Hf 7.6 per nm² at 2.03–2.08 Å, Zr–O 7.6 per nm² at 2.13–2.63 Å, Hf–O 3.8 per nm² at 2.15 Å", "structure": {"cell_A": [[5.037, 0.0, 0.0], [0.0, 5.214, 0.0], [0.0, 0.0, 53.76]], "symbols": "O O Hf Hf O O O O Hf Hf O O O O Hf Hf O O O O Hf Hf O O O O Hf Hf O O O O Hf Hf O O O O Hf Hf O O O O Hf Hf O O O O Hf Zr O O O O Zr Hf O O O O Hf Zr O O O O Zr Hf O O O O Hf Zr O O O O Zr Hf O O O O Hf Zr O O O O Zr Hf O O", "substrate_atoms": 48, "positions_from_the_learned_potential_A": [[4.57, 4.41, 6.69], [2.06, 3.42, 6.68], [3.69, 2.94, 7.69], [1.17, 4.88, 7.69], [2.49, 1.2, 8.5], [5.0, 1.41, 8.5], [2.56, 3.92, 9.11], [0.04, 3.9, 9.11], [1.27, 2.38, 9.95], [3.79, 0.23, 9.95], [0.63, 0.66, 10.89], [3.15, 1.95, 10.89], [3.17, 4.57, 11.71], [0.65, 3.25, 11.71], [3.81, 2.79, 12.65], [1.29, 5.03, 12.65], [5.02, 1.24, 13.56], [2.51, 1.36, 13.56], [0.01, 3.97, 14.03], [2.53, 3.85, 14.03], [1.23, 2.42, 14.94], [3.75, 0.18, 14.94], [1.86, 0.64, 15.88], [4.37, 1.96, 15.88], [4.37, 4.57, 16.7], [1.86, 3.25, 16.7], [3.75, 2.79, 17.63], [1.23, 5.03, 17.63], [2.53, 1.24, 18.55], [0.01, 1.36, 18.55], [2.51, 3.97, 19.01], [5.02, 3.85, 19.01], [1.29, 2.42, 19.93], [3.81, 0.18, 19.93], [0.64, 0.66, 20.9], [3.17, 1.96, 20.86], [3.16, 4.57, 21.69], [0.66, 3.27, 21.67], [3.81, 2.8, 22.61], [1.29, 5.03, 22.64], [5.04, 1.29, 23.58], [2.51, 1.38, 23.51], [0.0, 3.97, 23.97], [2.54, 3.82, 24.06], [1.22, 2.42, 24.96], [3.74, 0.22, 24.9], [1.84, 0.52, 25.74], [4.41, 1.95, 26.0], [1.97, 1.57, 47.08], [4.7, 4.1, 46.74], [3.18, 2.84, 46.14], [0.85, 0.29, 45.93], [4.39, 1.52, 45.39], [2.4, 4.38, 44.99], [2.02, 1.87, 44.49], [0.12, 4.76, 43.94], [3.49, 0.7, 43.56], [1.27, 3.29, 43.18], [4.65, 2.18, 42.81], [2.82, 4.39, 42.22], [2.34, 1.72, 41.91], [0.54, 3.92, 41.21], [3.86, 2.86, 40.95], [1.69, 0.25, 40.53], [5.0, 1.32, 40.27], [3.26, 4.34, 39.53], [2.73, 1.84, 39.32], [0.99, 4.86, 38.58], [4.29, 0.71, 38.32], [2.13, 3.31, 37.9], [0.41, 2.25, 37.63], [3.67, 4.43, 36.91], [3.16, 1.75, 36.7], [1.39, 3.93, 35.97], [4.7, 2.87, 35.71], [2.54, 0.26, 35.29], [0.81, 1.33, 35.03], [4.11, 4.35, 34.29], [3.58, 1.85, 34.08], [1.84, 4.87, 33.34], [0.11, 0.72, 33.08], [2.98, 3.32, 32.66], [1.26, 2.26, 32.39], [4.5, 4.46, 31.69], [4.01, 1.8, 31.42], [2.18, 4.02, 30.8], [0.52, 2.89, 30.44], [3.34, 0.28, 30.05], [1.73, 1.51, 29.59], [4.85, 4.32, 29.09], [4.42, 1.76, 28.77], [2.49, 4.78, 28.24], [0.93, 0.66, 27.66], [3.63, 3.2, 27.57], [1.77, 2.63, 26.96], [4.6, 4.61, 26.54]], "relaxed_positions_A": [[4.57, 4.41, 6.69], [2.06, 3.42, 6.68], [3.69, 2.94, 7.69], [1.17, 4.88, 7.69], [2.49, 1.2, 8.5], [5.0, 1.41, 8.5], [2.56, 3.92, 9.11], [0.04, 3.9, 9.11], [1.27, 2.38, 9.95], [3.79, 0.23, 9.95], [0.63, 0.66, 10.89], [3.15, 1.95, 10.89], [3.17, 4.57, 11.71], [0.65, 3.25, 11.71], [3.81, 2.79, 12.65], [1.29, 5.03, 12.65], [5.02, 1.24, 13.56], [2.51, 1.36, 13.56], [0.01, 3.97, 14.03], [2.53, 3.85, 14.03], [1.23, 2.42, 14.94], [3.75, 0.18, 14.94], [1.86, 0.64, 15.88], [4.37, 1.96, 15.88], [4.37, 4.57, 16.7], [1.86, 3.25, 16.7], [3.75, 2.79, 17.63], [1.23, 5.03, 17.63], [2.53, 1.24, 18.55], [0.01, 1.36, 18.55], [2.51, 3.97, 19.01], [5.02, 3.85, 19.01], [1.29, 2.42, 19.93], [3.81, 0.18, 19.93], [0.65, 0.65, 20.89], [3.19, 1.97, 20.85], [3.17, 4.58, 21.7], [0.67, 3.27, 21.67], [3.81, 2.8, 22.6], [1.29, 5.04, 22.63], [5.03, 1.29, 23.57], [2.51, 1.39, 23.49], [0.01, 3.98, 23.96], [2.55, 3.82, 24.06], [1.22, 2.43, 24.95], [3.74, 0.23, 24.89], [1.83, 0.52, 25.72], [4.41, 1.95, 25.98], [1.97, 1.57, 47.06], [4.71, 4.1, 46.72], [3.19, 2.84, 46.12], [0.86, 0.29, 45.91], [4.4, 1.52, 45.37], [2.41, 4.38, 44.97], [2.03, 1.87, 44.47], [0.13, 4.76, 43.92], [3.5, 0.7, 43.54], [1.28, 3.29, 43.16], [4.66, 2.18, 42.79], [2.83, 4.39, 42.2], [2.35, 1.72, 41.89], [0.55, 3.92, 41.19], [3.86, 2.86, 40.93], [1.7, 0.25, 40.51], [5.0, 1.32, 40.25], [3.27, 4.34, 39.51], [2.74, 1.84, 39.3], [1.0, 4.86, 38.56], [4.3, 0.71, 38.3], [2.14, 3.31, 37.88], [0.42, 2.25, 37.61], [3.68, 4.43, 36.89], [3.17, 1.75, 36.68], [1.4, 3.93, 35.96], [4.71, 2.87, 35.69], [2.55, 0.26, 35.27], [0.82, 1.33, 35.01], [4.11, 4.35, 34.28], [3.59, 1.85, 34.06], [1.85, 4.87, 33.32], [0.11, 0.72, 33.06], [2.99, 3.32, 32.64], [1.27, 2.26, 32.37], [4.51, 4.46, 31.66], [4.01, 1.79, 31.41], [2.19, 4.01, 30.77], [0.53, 2.89, 30.43], [3.35, 0.28, 30.03], [1.73, 1.51, 29.58], [4.87, 4.31, 29.06], [4.42, 1.76, 28.75], [2.51, 4.78, 28.21], [0.93, 0.64, 27.65], [3.63, 3.19, 27.55], [1.77, 2.63, 26.94], [4.6, 4.6, 26.52]], "largest_force_eV_per_A": 0.008}, "notes_on_the_results": {"warnings": ["HfZrO₄'s bare levels, and so the dipole, are those of its partly filled plane, and may be far from a real surface's. So may the line-up, where the crystals hardly bond."]}, "run_times": ["structure search with the learned potential PET-MAD and D3 (96 atoms): 260 s on 16 vCPUs (Intel Xeon).", "r²SCAN+rVV10 potentials and edges of a bulk crystal in our DFT code, 2 runs (12 to 24 atoms): 6 to 12 s each on 16 vCPUs (AMD EPYC, Intel Xeon).", "HSE06 band edges of a bulk crystal in our DFT code (24 atoms): 25 s on 60 vCPUs (AMD EPYC).", "HSE06 band edges of a bulk crystal in our DFT code (12 atoms): 9 s on 16 vCPUs (AMD EPYC).", "r²SCAN+rVV10 relaxation of a slab in our DFT code, 5 runs (48 to 96 atoms): 33 to 286 s each on 16 vCPUs (AMD EPYC).", "r²SCAN+rVV10 single point of a slab in our DFT code, 5 runs (48 to 96 atoms): 25 to 92 s each on 16 vCPUs (AMD EPYC)."]}